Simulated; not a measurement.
{"series": "Pairs of Cl on a site of O with a defect on a site of Al in α-Al2O3, at the charge 0", "what_changes": "the partner", "about": "These values are gathered from the members' own records, and the series may have further members that aren't given here. A pair of members is compared in the methods that have both. The methods disagree on it if two put it in opposite orders, each by more than any stated margin, and it's otherwise too close to tell if one is within that margin. Signs are counted likewise. A percentage is null where the mean size is within the margin. Agreement between methods doesn't show that they're right.", "quantities": [{"quantity": "the relaxation volume, in Å³", "methods_and_checks": ["Plane-wave PAW DFT, from supercells' stresses, with each method on its own lattice. Against measurements, and as a share of their mean size, HSE06 missed the volumes of 12 dopants in Si, Ge, GaAs and diamond by 20% on average, the pressure shifts of 16 levels in Si, Ge, GaAs and InP by 19%, and the traceless dipoles of 6 defects in Si and diamond by 26%, with every clear sign right. Most of those levels' shifts are largely the band's own. No other host was checked, and so no oxide or nitride."], "members": [{"member": "C on a site of Al", "HSE06": 11.9, "DD-r²SCAN": 11.5, "r²SCAN": 12.1}, {"member": "Ca on a site of Al", "HSE06": 22.3, "DD-r²SCAN": 22.0, "r²SCAN": 22.4}, {"member": "Ge on a site of Al", "HSE06": 22.0, "DD-r²SCAN": 21.7, "r²SCAN": 22.1}, {"member": "Mg on a site of Al", "HSE06": 15.2, "DD-r²SCAN": 14.9, "r²SCAN": 15.2}, {"member": "Si on a site of Al", "HSE06": 19.0, "DD-r²SCAN": 18.7, "r²SCAN": 19.1}, {"member": "Zn on a site of Al", "HSE06": 16.1, "DD-r²SCAN": 15.8, "r²SCAN": 16.0}, {"member": "Zr on a site of Al", "HSE06": 24.3, "DD-r²SCAN": 24.3, "r²SCAN": 24.6}, {"member": "a vacancy of Al", "HSE06": 8.7, "DD-r²SCAN": 8.5, "r²SCAN": 8.5}], "agreement": {"margin": 0.7, "all methods": {"on_each_member's_sign": {"agree": 8, "disagree": 0}, "on_each_pair's_order": {"agree": 27, "disagree": 0, "too_close_to_tell": 1}}, "DD-r²SCAN against HSE06": {"on_each_member's_sign": {"agree": 8, "disagree": 0}, "on_each_pair's_order": {"agree": 27, "disagree": 0, "too_close_to_tell": 1}, "mean_difference": -0.263, "mean_absolute_difference_as_percent_of_the_mean_size": 1.5, "mean_absolute_difference_in_changes_between_members_as_percent_of_their_mean_size": 1.8}, "r²SCAN against HSE06": {"on_each_member's_sign": {"agree": 8, "disagree": 0}, "on_each_pair's_order": {"agree": 27, "disagree": 0, "too_close_to_tell": 1}, "mean_difference": 0.0625, "mean_absolute_difference_as_percent_of_the_mean_size": 0.8, "mean_absolute_difference_in_changes_between_members_as_percent_of_their_mean_size": 2.9}}}]}